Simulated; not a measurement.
{"material": "P-3m1 CaI₂(0001) on Fm-3m MgO(100)", "family": "junctions of semiconductors and insulators", "design": {"substrate": "MgO", "film": "CaI2", "fit": 1}, "method": "One abrupt interface between two stoichiometric slabs in vacuum, at 0 K, with the film strained to the substrate. Indices are on the axes of each space group's standard setting. Each crystal was relaxed beforehand in r²SCAN+rVV10 in VASP. The learned potential PET-MAD ranked its faces and endings, and with D3 chose the arrangement, and but for magnetic metals and some other magnets set the film's thinning and inner displacements and each slab's far face, which DFT holds as they are. r²SCAN+rVV10 in our DFT code (PAW, 480 eV, dipole correction) relaxed up to 6 Å on each side of the interface, and the same atoms of each slab alone, for up to three pairs of endings. The values are those of the pair with the highest work of separation less the cost of its two cuts, which is the potential's less what the bare slabs gain in DFT. Band edges are those of the unstrained bulk crystals in HSE06, plus any spin–orbit shift from r²SCAN in VASP, lined up by the atoms' potentials in each slab's middle, and followed to the interface along any field there.", "check_against_measurements": {"summary": "The valence offsets were compared with published measurements on 103 pairs, whatever face was measured, and the conduction offsets on 40, many of them derived from measured gaps. They were 0.91 and 0.93 eV off (root mean square). Half of the valence offsets were within 0.38 eV, but 19 missed by over 1 eV, and the worst by 3.9 eV. Sorted afterwards, those with a face that is said to be made neutral by a partly filled plane, or with a warning of a field, did no better than predicting no change, and those with a gap of over 6 eV were about 1.2 eV off. The work and the dipole are unchecked. About a fifth of the library was added after this comparison: most of its magnets, ordered alloys and semimetals, every crystal of over 24 atoms, and those with Pr, Nd or a noble gas.", "properties": {"valence offset": {"bar": "missed, with a mean error in a change of 0.92 eV, against a bar of 0.35 and 1.76 for predicting no change", "least_change_taken_as_resolved": "0.95 eV"}, "conduction offset": {"bar": "missed, with a mean error in a change of 0.70 eV, against a bar of 0.35 and 1.42 for predicting no change", "least_change_taken_as_resolved": "0.95 eV"}}}, "known_limit": "Our DFT code often warns that a k-mesh, which is shifted off Γ, lacks the crystal's symmetry. For 107 bulk crystals with that warning, the HSE06 gaps were within 0.1 eV of VASP's. Its effect on the slabs is untested.", "warnings": ["Nothing tests how far the two crystals would react in time, or whether this interface could be grown. Other faces, endings or oxygen contents can give very different values."], "substrate": {"formula": "MgO", "space_group": "Fm-3m", "lattice_lengths_A": [4.185, 4.185, 4.185], "face": "(100)", "cells_in_the_ending": 1, "outer_planes_before_relaxing": "MgO, MgO at 2.1 Å", "on_the_relaxed_bare_face": "each element's outermost atom lies at a depth of 0.0 Å for O and 0.0 Å for Mg", "hse06_gap_eV": 6.69, "r2scan_rvv10_gap_without_spin_orbit_coupling_eV": 5.78, "spin_orbit_coupling_included": false, "bare_ionisation_energy_eV": 6.3, "bare_electron_affinity_eV": -0.39}, "film": {"formula": "CaI2", "space_group": "P-3m1", "lattice_lengths_A": [4.473, 4.473, 6.988], "face": "(0001)", "cells_in_the_ending": 1, "outer_planes_before_relaxing": "I, Ca at 1.8 Å", "on_the_relaxed_bare_face": "each element's outermost atom lies at a depth of 0.0 Å for I and 1.8 Å for Ca", "note": "The lattice lengths are the unstrained crystal's, and the bare levels the strained film's.", "hse06_gap_eV": 4.28, "r2scan_rvv10_gap_without_spin_orbit_coupling_eV": 3.91, "spin_orbit_coupling_included": true, "bare_ionisation_energy_eV": 6.8, "bare_electron_affinity_eV": 2.52}, "fit": "6 cells of CaI₂(0001) on 12 of MgO(100), with [11-20] along [011], in 105.1 Å² and 270 atoms; the film is strained by +4.0% and −2.8% in the plane and −0.9% along its normal", "values": {"valence_offset_eV": -0.49, "conduction_offset_eV": -2.91, "work_of_separation_J_per_m2": 0.23, "shortest_distance_across_A": 3.43, "interface_dipole_eV": 0.01, "alignment": "staggered (type II), with the lower conduction edge in CaI₂ and the higher valence edge in MgO"}, "standard_errors": {}, "definitions": {"valence_offset_eV": "The film's valence edge less the substrate's.", "conduction_offset_eV": "The film's conduction edge less the substrate's.", "work_of_separation_J_per_m2": "The energy to part the interface into two relaxed slabs, with the film still strained.", "shortest_distance_across_A": "The shortest distance between an atom of the substrate and one of the film.", "interface_dipole_eV": "How far joining raises the film's levels against the substrate's, from where a common vacuum level puts them."}, "search": ["the learned potential PET-MAD, with D3's dispersion, relaxed 32 placings, and has a work of separation of 0.36 J/m² for this one", "MgO ends, before relaxing and in one cell of its face, in MgO, MgO at 2.1 Å", "CaI₂ ends, before relaxing and in one cell of its face, in I, Ca at 1.8 Å"], "other_endings": [], "bonding": "shortest distance across 3.43 Å (I–Mg, the film's atom first); contacts within 1.17 times their covalent radii and 0.7 Å of both atoms' shortest: none", "structure": {"cell_A": [[-8.877, 0.0, 0.0], [-2.959, -11.836, 0.0], [0.0, 0.0, 51.2]], "symbols": "Mg O Mg O Mg O Mg O Mg O Mg O Mg O Mg O Mg O Mg O Mg O Mg O Mg O Mg O Mg O Mg O Mg O Mg O Mg O Mg O Mg O Mg O Mg O Mg O Mg O Mg O Mg O Mg O Mg O Mg O Mg O Mg O Mg O Mg O Mg O Mg O Mg O Mg O Mg O Mg O Mg O Mg O Mg O Mg O Mg O Mg O Mg O Mg O Mg O Mg O Mg O Mg O Mg O Mg O Mg O Mg O Mg O Mg O Mg O Mg O Mg O Mg O Mg O Mg O Mg O Mg O Mg O Mg O Mg O Mg O Mg O Mg O Mg O Mg O Mg O Mg O Mg O Mg O Mg O Mg O Mg O Mg O Mg O Mg O Mg O Mg O Mg O Mg O Mg O Mg O Mg O Mg O Mg O Mg O Mg O Mg O Mg O Mg O Mg O Mg O Mg O Mg O Mg O Mg O Mg O Mg O Mg O Mg O I Ca I I Ca I I Ca I I Ca I I Ca I I Ca I I Ca I I Ca I I Ca I I Ca I I Ca I I Ca I I Ca I I Ca I I Ca I I Ca I I Ca I I Ca I", "substrate_atoms": 216, "positions_from_the_learned_potential_A": [[-8.88, -8.88, 6.86], [-7.4, -7.4, 6.85], [-7.4, -7.4, 8.95], [-8.88, -8.88, 8.97], [-5.92, -5.92, 11.05], [-7.4, -7.4, 11.06], [-7.4, -7.4, 13.15], [-8.88, -5.92, 13.15], [-8.88, -8.88, 15.24], [-7.4, -7.4, 15.24], [-7.4, -7.4, 17.33], [-5.92, -8.88, 17.33], [-8.88, -8.87, 19.44], [-7.4, -7.4, 19.41], [-7.4, -7.39, 21.54], [-8.87, -8.88, 21.5], [-8.87, -8.88, 23.63], [-7.4, -7.4, 23.62], [-8.88, -5.92, 6.86], [-7.4, -4.44, 6.85], [-7.4, -4.44, 8.95], [-8.88, -5.92, 8.97], [-5.92, -2.96, 11.05], [-7.4, -4.44, 11.06], [-7.4, -4.44, 13.15], [-8.88, -2.96, 13.15], [-8.88, -5.92, 15.24], [-7.4, -4.44, 15.24], [-7.4, -4.44, 17.33], [-5.92, -5.92, 17.33], [-8.88, -5.92, 19.44], [-7.4, -4.44, 19.41], [-7.4, -4.44, 21.54], [-8.87, -5.92, 21.51], [-8.88, -5.92, 23.62], [-7.4, -4.43, 23.62], [-8.88, -2.96, 6.86], [-7.4, -1.48, 6.85], [-7.4, -1.48, 8.95], [-8.88, -2.96, 8.97], [-5.92, -0.0, 11.05], [-7.4, -1.48, 11.06], [-7.4, -1.48, 13.15], [-8.88, -0.0, 13.15], [-8.88, -2.96, 15.24], [-7.4, -1.48, 15.24], [-7.4, -1.48, 17.33], [-5.92, -2.96, 17.33], [-8.88, -2.96, 19.44], [-7.4, -1.48, 19.41], [-7.4, -1.48, 21.52], [-8.87, -2.96, 21.5], [-8.87, -2.95, 23.64], [-7.39, -1.47, 23.6], [-5.92, -8.88, 6.86], [-4.44, -7.4, 6.85], [-4.44, -7.4, 8.95], [-5.92, -8.88, 8.97], [-2.96, -5.92, 11.05], [-4.44, -7.4, 11.06], [-4.44, -7.4, 13.15], [-5.92, -5.92, 13.15], [-5.92, -8.88, 15.24], [-4.44, -7.4, 15.24], [-4.44, -7.4, 17.33], [-2.96, -8.88, 17.33], [-5.92, -8.87, 19.43], [-4.44, -7.4, 19.41], [-4.44, -7.39, 21.54], [-5.92, -8.87, 21.5], [-5.91, -8.88, 23.6], [-4.43, -7.4, 23.63], [-5.92, -5.92, 6.86], [-4.44, -4.44, 6.85], [-4.44, -4.44, 8.95], [-5.92, -5.92, 8.97], [-2.96, -2.96, 11.05], [-4.44, -4.44, 11.06], [-4.44, -4.44, 13.15], [-5.92, -2.96, 13.15], [-5.92, -5.92, 15.24], [-4.44, -4.44, 15.24], [-4.44, -4.44, 17.33], [-2.96, -5.92, 17.33], [-5.92, -5.92, 19.44], [-4.44, -4.44, 19.41], [-4.44, -4.44, 21.54], [-5.92, -5.92, 21.51], [-5.92, -5.92, 23.66], [-4.43, -4.44, 23.63], [-5.92, -2.96, 6.86], [-4.44, -1.48, 6.85], [-4.44, -1.48, 8.95], [-5.92, -2.96, 8.97], [-2.96, -0.0, 11.05], [-4.44, -1.48, 11.06], [-4.44, -1.48, 13.15], [-5.92, -0.0, 13.15], [-5.92, -2.96, 15.24], [-4.44, -1.48, 15.24], [-4.44, -1.48, 17.33], [-2.96, -2.96, 17.33], [-5.92, -2.96, 19.44], [-4.44, -1.48, 19.41], [-4.44, -1.48, 21.52], [-5.92, -2.96, 21.5], [-5.92, -2.95, 23.6], [-4.44, -1.47, 23.59], [-5.92, -0.0, 6.86], [-7.4, -10.36, 6.85], [-7.4, -10.36, 8.95], [-5.92, -0.0, 8.97], [-5.92, -8.88, 11.05], [-7.4, -10.36, 11.06], [-7.4, -10.36, 13.15], [-8.88, -8.88, 13.15], [-5.92, -0.0, 15.24], [-7.4, -10.36, 15.24], [-7.4, -10.36, 17.33], [-2.96, -0.0, 17.33], [-8.88, -11.84, 19.43], [-7.4, -10.36, 19.41], [-7.4, -10.35, 21.52], [-8.87, -11.83, 21.49], [-8.87, -11.83, 23.6], [-7.39, -10.36, 23.6], [-2.96, -8.88, 6.86], [-10.36, -7.4, 6.85], [-10.36, -7.4, 8.95], [-2.96, -8.88, 8.97], [-8.88, -5.92, 11.05], [-10.36, -7.4, 11.06], [-10.36, -7.4, 13.15], [-2.96, -5.92, 13.15], [-2.96, -8.88, 15.24], [-10.36, -7.4, 15.24], [-10.36, -7.4, 17.33], [-8.88, -8.88, 17.33], [-2.96, -8.87, 19.43], [-10.35, -7.4, 19.41], [-10.35, -7.4, 21.54], [-2.96, -8.87, 21.5], [-2.96, -8.88, 23.61], [-10.35, -7.4, 23.61], [-2.96, -5.92, 6.86], [-1.48, -4.44, 6.85], [-1.48, -4.44, 8.95], [-2.96, -5.92, 8.97], [-8.88, -2.96, 11.05], [-1.48, -4.44, 11.06], [-1.48, -4.44, 13.15], [-2.96, -2.96, 13.15], [-2.96, -5.92, 15.24], [-1.48, -4.44, 15.24], [-1.48, -4.44, 17.33], [-8.88, -5.92, 17.33], [-2.96, -5.92, 19.44], [-1.48, -4.44, 19.41], [-1.48, -4.44, 21.54], [-2.96, -5.92, 21.51], [-2.95, -5.92, 23.64], [-1.47, -4.43, 23.62], [-2.96, -2.96, 6.86], [-1.48, -1.48, 6.85], [-1.48, -1.48, 8.95], [-2.96, -2.96, 8.97], [-0.0, -0.0, 11.05], [-1.48, -1.48, 11.06], [-1.48, -1.48, 13.15], [-2.96, -0.0, 13.15], [-2.96, -2.96, 15.24], [-1.48, -1.48, 15.24], [-1.48, -1.48, 17.33], [-8.88, -2.96, 17.33], [-2.96, -2.96, 19.44], [-1.48, -1.48, 19.41], [-1.48, -1.48, 21.53], [-2.96, -2.96, 21.5], [-2.96, -2.95, 23.64], [-1.48, -1.48, 23.62], [-2.96, -0.0, 6.86], [-4.44, -10.36, 6.85], [-4.44, -10.36, 8.95], [-2.96, -0.0, 8.97], [-2.96, -8.88, 11.05], [-4.44, -10.36, 11.06], [-4.44, -10.36, 13.15], [-5.92, -8.88, 13.15], [-2.96, -0.0, 15.24], [-4.44, -10.36, 15.24], [-4.44, -10.36, 17.33], [-0.0, -0.0, 17.33], [-2.96, -0.0, 19.43], [-4.44, -10.36, 19.41], [-4.44, -10.36, 21.52], [-2.96, -0.0, 21.49], [-2.96, -0.0, 23.59], [-4.43, -10.36, 23.58], [-0.0, -0.0, 6.86], [-10.36, -10.36, 6.85], [-10.36, -10.36, 8.95], [-0.0, -0.0, 8.97], [-8.88, -8.88, 11.05], [-10.36, -10.36, 11.06], [-10.36, -10.36, 13.15], [-2.96, -8.88, 13.15], [0.0, 0.0, 15.24], [-10.36, -10.36, 15.24], [-10.36, -10.36, 17.33], [-5.92, -0.0, 17.33], [-8.88, -0.0, 19.43], [-10.35, -10.36, 19.41], [-10.35, -10.35, 21.53], [-8.87, -0.0, 21.49], [-8.87, -0.0, 23.6], [-10.36, -10.36, 23.61], [-5.84, -8.98, 44.35], [-8.02, -7.64, 42.6], [-8.22, -10.25, 40.84], [-6.08, -8.85, 37.44], [-8.25, -7.52, 35.67], [-8.44, -10.14, 33.91], [-6.31, -8.75, 30.55], [-8.49, -7.4, 28.84], [-8.7, -10.0, 27.03], [-5.35, -1.09, 44.35], [-10.48, -11.59, 42.6], [-7.73, -2.36, 40.84], [-5.59, -0.96, 37.44], [-10.71, -11.47, 35.67], [-7.95, -2.25, 33.91], [-5.8, -0.85, 30.53], [-10.96, -11.35, 28.84], [-8.24, -2.17, 27.05], [-7.81, -5.03, 44.35], [-1.11, -3.7, 42.6], [-10.2, -6.31, 40.84], [-8.05, -4.9, 37.44], [-1.34, -3.58, 35.67], [-10.42, -6.19, 33.91], [-8.25, -4.82, 30.56], [-1.59, -3.47, 28.9], [-1.8, -6.06, 27.06], [-10.28, -8.98, 44.35], [-3.58, -7.64, 42.6], [-3.78, -10.25, 40.84], [-10.52, -8.85, 37.44], [-3.81, -7.52, 35.67], [-4.01, -10.14, 33.91], [-10.73, -8.75, 30.56], [-4.04, -7.4, 28.88], [-4.24, -9.98, 27.06], [-0.91, -1.09, 44.35], [-6.04, -11.59, 42.6], [-3.29, -2.36, 40.84], [-1.15, -0.96, 37.44], [-6.28, -11.47, 35.67], [-3.51, -2.25, 33.91], [-1.37, -0.83, 30.56], [-6.51, -11.35, 28.83], [-3.72, -2.16, 27.04], [-3.37, -5.03, 44.35], [-5.55, -3.7, 42.6], [-5.76, -6.31, 40.84], [-3.61, -4.9, 37.44], [-5.78, -3.58, 35.67], [-5.98, -6.19, 33.91], [-3.85, -4.8, 30.58], [-6.02, -3.47, 28.83], [-6.2, -6.07, 27.03]], "relaxed_positions_A": [[-8.88, -8.88, 6.86], [-7.4, -7.4, 6.85], [-7.4, -7.4, 8.95], [-8.88, -8.88, 8.97], [-5.92, -5.92, 11.05], [-7.4, -7.4, 11.06], [-7.4, -7.4, 13.15], [-8.88, -5.92, 13.15], [-8.88, -8.88, 15.24], [-7.4, -7.4, 15.24], [-7.4, -7.4, 17.33], [-5.92, -8.88, 17.33], [-8.88, -8.88, 19.43], [-7.4, -7.4, 19.43], [-7.4, -7.4, 21.54], [-8.88, -8.88, 21.53], [-8.88, -8.88, 23.62], [-7.4, -7.4, 23.67], [-8.88, -5.92, 6.86], [-7.4, -4.44, 6.85], [-7.4, -4.44, 8.95], [-8.88, -5.92, 8.97], [-5.92, -2.96, 11.05], [-7.4, -4.44, 11.06], [-7.4, -4.44, 13.15], [-8.88, -2.96, 13.15], [-8.88, -5.92, 15.24], [-7.4, -4.44, 15.24], [-7.4, -4.44, 17.33], [-5.92, -5.92, 17.33], [-8.88, -5.92, 19.43], [-7.4, -4.44, 19.43], [-7.4, -4.44, 21.54], [-8.88, -5.92, 21.54], [-8.88, -5.92, 23.62], [-7.4, -4.44, 23.67], [-8.88, -2.96, 6.86], [-7.4, -1.48, 6.85], [-7.4, -1.48, 8.95], [-8.88, -2.96, 8.97], [-5.92, -0.0, 11.05], [-7.4, -1.48, 11.06], [-7.4, -1.48, 13.15], [-8.88, 0.0, 13.15], [-8.88, -2.96, 15.24], [-7.4, -1.48, 15.24], [-7.4, -1.48, 17.33], [-5.92, -2.96, 17.33], [-8.88, -2.96, 19.43], [-7.4, -1.48, 19.43], [-7.4, -1.48, 21.53], [-8.88, -2.96, 21.53], [-8.88, -2.96, 23.62], [-7.39, -1.48, 23.65], [-5.92, -8.88, 6.86], [-4.44, -7.4, 6.85], [-4.44, -7.4, 8.95], [-5.92, -8.88, 8.97], [-2.96, -5.92, 11.05], [-4.44, -7.4, 11.06], [-4.44, -7.4, 13.15], [-5.92, -5.92, 13.15], [-5.92, -8.88, 15.24], [-4.44, -7.4, 15.24], [-4.44, -7.4, 17.33], [-2.96, -8.88, 17.33], [-5.92, -8.88, 19.43], [-4.44, -7.4, 19.43], [-4.44, -7.4, 21.54], [-5.92, -8.87, 21.53], [-5.92, -8.88, 23.61], [-4.44, -7.4, 23.67], [-5.92, -5.92, 6.86], [-4.44, -4.44, 6.85], [-4.44, -4.44, 8.95], [-5.92, -5.92, 8.97], [-2.96, -2.96, 11.05], [-4.44, -4.44, 11.06], [-4.44, -4.44, 13.15], [-5.92, -2.96, 13.15], [-5.92, -5.92, 15.24], [-4.44, -4.44, 15.24], [-4.44, -4.44, 17.33], [-2.96, -5.92, 17.33], [-5.92, -5.92, 19.43], [-4.44, -4.44, 19.44], [-4.44, -4.44, 21.54], [-5.92, -5.92, 21.54], [-5.92, -5.92, 23.63], [-4.44, -4.44, 23.67], [-5.92, -2.96, 6.86], [-4.44, -1.48, 6.85], [-4.44, -1.48, 8.95], [-5.92, -2.96, 8.97], [-2.96, -0.0, 11.05], [-4.44, -1.48, 11.06], [-4.44, -1.48, 13.15], [-5.92, 0.0, 13.15], [-5.92, -2.96, 15.24], [-4.44, -1.48, 15.24], [-4.44, -1.48, 17.33], [-2.96, -2.96, 17.33], [-5.92, -2.96, 19.43], [-4.44, -1.48, 19.43], [-4.44, -1.48, 21.53], [-5.92, -2.96, 21.53], [-5.92, -2.96, 23.61], [-4.44, -1.48, 23.65], [-5.92, -0.0, 6.86], [-7.4, -10.36, 6.85], [-7.4, -10.36, 8.95], [-5.92, -0.0, 8.97], [-5.92, -8.88, 11.05], [-7.4, -10.36, 11.06], [-7.4, -10.36, 13.15], [-8.88, -8.88, 13.15], [-5.92, 0.0, 15.24], [-7.4, -10.36, 15.24], [-7.4, -10.36, 17.33], [-2.96, 0.0, 17.33], [-8.88, -11.84, 19.43], [-7.4, -10.36, 19.43], [-7.4, -10.36, 21.53], [-8.88, -11.83, 21.53], [-8.88, -11.84, 23.61], [-7.39, -10.36, 23.65], [-2.96, -8.88, 6.86], [-10.36, -7.4, 6.85], [-10.36, -7.4, 8.95], [-2.96, -8.88, 8.97], [-8.88, -5.92, 11.05], [-10.36, -7.4, 11.06], [-10.36, -7.4, 13.15], [-2.96, -5.92, 13.15], [-2.96, -8.88, 15.24], [-10.36, -7.4, 15.24], [-10.36, -7.4, 17.33], [-8.88, -8.88, 17.33], [-2.96, -8.88, 19.43], [-10.36, -7.4, 19.43], [-10.36, -7.4, 21.54], [-2.96, -8.88, 21.53], [-2.96, -8.88, 23.61], [-10.36, -7.4, 23.66], [-2.96, -5.92, 6.86], [-1.48, -4.44, 6.85], [-1.48, -4.44, 8.95], [-2.96, -5.92, 8.97], [-8.88, -2.96, 11.05], [-1.48, -4.44, 11.06], [-1.48, -4.44, 13.15], [-2.96, -2.96, 13.15], [-2.96, -5.92, 15.24], [-1.48, -4.44, 15.24], [-1.48, -4.44, 17.33], [-8.88, -5.92, 17.33], [-2.96, -5.92, 19.43], [-1.48, -4.44, 19.44], [-1.48, -4.44, 21.54], [-2.96, -5.92, 21.54], [-2.96, -5.92, 23.63], [-1.48, -4.44, 23.66], [-2.96, -2.96, 6.86], [-1.48, -1.48, 6.85], [-1.48, -1.48, 8.95], [-2.96, -2.96, 8.97], [-0.0, -0.0, 11.05], [-1.48, -1.48, 11.06], [-1.48, -1.48, 13.15], [-2.96, 0.0, 13.15], [-2.96, -2.96, 15.24], [-1.48, -1.48, 15.24], [-1.48, -1.48, 17.33], [-8.88, -2.96, 17.33], [-2.96, -2.96, 19.43], [-1.48, -1.48, 19.43], [-1.48, -1.48, 21.54], [-2.96, -2.96, 21.53], [-2.96, -2.96, 23.62], [-1.48, -1.48, 23.66], [-2.96, -0.0, 6.86], [-4.44, -10.36, 6.85], [-4.44, -10.36, 8.95], [-2.96, -0.0, 8.97], [-2.96, -8.88, 11.05], [-4.44, -10.36, 11.06], [-4.44, -10.36, 13.15], [-5.92, -8.88, 13.15], [-2.96, 0.0, 15.24], [-4.44, -10.36, 15.24], [-4.44, -10.36, 17.33], [0.0, 0.0, 17.33], [-2.96, -0.0, 19.43], [-4.44, -10.36, 19.43], [-4.44, -10.36, 21.53], [-2.96, -0.0, 21.53], [-2.96, -0.0, 23.61], [-4.44, -10.36, 23.64], [-0.0, -0.0, 6.86], [-10.36, -10.36, 6.85], [-10.36, -10.36, 8.95], [-0.0, -0.0, 8.97], [-8.88, -8.88, 11.05], [-10.36, -10.36, 11.06], [-10.36, -10.36, 13.15], [-2.96, -8.88, 13.15], [0.0, 0.0, 15.24], [-10.36, -10.36, 15.24], [-10.36, -10.36, 17.33], [-5.92, 0.0, 17.33], [-8.88, -0.0, 19.43], [-10.36, -10.36, 19.43], [-10.36, -10.36, 21.53], [-8.88, -0.0, 21.53], [-8.88, 0.0, 23.61], [-10.36, -10.36, 23.66], [-5.92, -8.94, 44.47], [-8.09, -7.61, 42.72], [-8.3, -10.22, 40.96], [-6.16, -8.82, 37.56], [-8.32, -7.49, 35.8], [-8.52, -10.11, 34.03], [-6.3, -8.75, 30.57], [-8.48, -7.41, 28.8], [-8.69, -10.03, 27.06], [-5.42, -1.05, 44.47], [-10.56, -11.55, 42.72], [-7.8, -2.33, 40.96], [-5.66, -0.93, 37.56], [-10.79, -11.43, 35.8], [-8.03, -2.21, 34.03], [-5.8, -0.86, 30.57], [-10.95, -11.36, 28.82], [-8.21, -2.14, 27.07], [-7.89, -5.0, 44.47], [-1.19, -3.66, 42.72], [-10.27, -6.27, 40.96], [-8.13, -4.87, 37.56], [-1.42, -3.54, 35.8], [-10.49, -6.16, 34.03], [-8.26, -4.82, 30.58], [-1.57, -3.47, 28.84], [-1.79, -6.06, 27.06], [-10.35, -8.94, 44.47], [-3.65, -7.61, 42.72], [-3.86, -10.22, 40.96], [-10.59, -8.82, 37.56], [-3.88, -7.49, 35.8], [-4.08, -10.11, 34.03], [-10.73, -8.75, 30.58], [-4.03, -7.41, 28.82], [-4.24, -10.01, 27.07], [-0.98, -1.05, 44.47], [-6.12, -11.55, 42.72], [-3.37, -2.33, 40.96], [-1.22, -0.93, 37.56], [-6.35, -11.43, 35.8], [-3.59, -2.21, 34.03], [-1.37, -0.85, 30.59], [-6.5, -11.36, 28.81], [-3.74, -2.14, 27.06], [-3.45, -5.0, 44.47], [-5.62, -3.66, 42.72], [-5.83, -6.27, 40.96], [-3.69, -4.87, 37.56], [-5.86, -3.54, 35.8], [-6.05, -6.16, 34.03], [-3.84, -4.81, 30.59], [-6.01, -3.47, 28.81], [-6.21, -6.07, 27.05]], "largest_force_eV_per_A": 0.032}, "run_times": ["structure search with the learned potential PET-MAD and D3 (270 atoms): 198 s on 16 vCPUs (Intel Xeon).", "r²SCAN+rVV10 potentials and edges of a bulk crystal in our DFT code, 2 runs (2 to 3 atoms): 3 to 6 s each on 16 vCPUs (AMD EPYC, Intel Xeon).", "HSE06 band edges of a bulk crystal in our DFT code, 2 runs (2 to 3 atoms): 4 to 5 s each on 16 vCPUs (AMD EPYC).", "r²SCAN+rVV10 relaxation of a slab in our DFT code, 3 runs (54 to 270 atoms): 43 to 2,008 s each on 16 vCPUs (AMD EPYC).", "r²SCAN+rVV10 single point of a slab in our DFT code, 3 runs (54 to 270 atoms): 54 to 3,052 s each on 16 vCPUs (AMD EPYC)."]}